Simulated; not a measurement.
{"formula": "YMg4Ir", "space_group": "Pmma", "property": "plasma frequency and Fermi velocity", "method": {"name": "r²SCAN", "program": "The DFT code and BoltzTraP2 26.3.1", "known_error": "In our tests on 28 metals, its plasma frequencies missed the measured ones by 13% in the median and were mostly too high, most of all in the magnets Fe and FeSn, at 1.7 and 2.6 times the measured."}, "notes": ["BoltzTraP2 interpolated the bands from 924 irreducible k-points. The sums over the Fermi surface are at 300 K, without spin–orbit coupling. The plasma frequency is Drude's, unscreened. All electrons are taken to have one mean free path λ, which isn't calculated. Correlations that make electrons heavier are left out."], "structure": {"cell": {"a": 8.459, "b": 4.286, "c": 7.319}, "sites": [["Y", "2e", 0.25, 0, 0.4092], ["Mg", "2a", 0, 0, 0], ["Mg", "2f", 0.25, 0.5, 0.0404], ["Mg", "4j", 0.0677, 0.5, 0.6964], ["Ir", "2e", 0.25, 0, 0.7844]], "relaxed_in": "r²SCAN", "starting_structure": "a guess, made by putting other elements into a known structure and scaling its cell"}, "values": {"plasma_frequency_eV": 3.59, "rms_fermi_velocity_1e5_m_per_s": 4.53, "resistivity_times_mean_free_path_1e-16_ohm_m2": 19.1, "lowest_plasma_frequency_eV": 2.42, "highest_plasma_frequency_eV": 4.32, "resistivity_times_mean_free_path_along_best_axis_1e-16_ohm_m2": 13.3, "resistivity_times_mean_free_path_along_worst_axis_1e-16_ohm_m2": 34.1}, "ground_state": {"method": "r²SCAN", "program": "dft", "energy_above_hull_meV_per_atom": 42, "magnetic_order": "none"}, "notes_on_the_results": {"notes": ["The plasma frequency is 4.32 eV along b, 3.76 along a and 2.42 along c, with a root mean square of 3.59. On their own k-mesh, these sums have 0.53 states per eV and atom at the Fermi level.", "The resistivity times λ is 13.3 × 10⁻¹⁶ Ω m² along b, 19.0 along a and 34.1 along c, with a harmonic mean of 19.1."]}, "run_times": {"this_property": ["r²SCAN single point with band energies, 7 runs (12 atoms, 168 k-points): from 8 s (bands at 60 k-points) to 29 s (bands at 924 k-points) on 16 vCPUs (AMD EPYC), summing to 1.9 min.", "BoltzTraP2, band interpolation and Boltzmann transport, 4 runs (12 atoms, 7 bands): from 3 s (60 irreducible k-points) to 6 s (924 irreducible k-points) on 4 vCPUs (Intel Xeon), summing to 16 s.", "Together these used 31 vCPU-minutes."]}}